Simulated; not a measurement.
{"property": "nucleation of a metal on a surface: a small cluster, flat against heaped", "metal": "Mg", "atoms": 4, "substrate": "Pt(111)", "series": ["Mg clusters on Pt(111), by the number of atoms", "Clusters of 4 atoms on Pt(111), by the metal", "Clusters of 4 Mg atoms, by the substrate"], "slab": "The slab was cut from the bulk crystal, and its lowest 32 atoms are held. Its cell has 64 atoms.", "method": "Plane-wave PAW DFT, with a dipole correction, a 3×3 k-mesh and 0.15 eV of Gaussian smearing, from which the energies are extrapolated to none. r²SCAN+rVV10 (cutoff 570 eV) chose the structures. RPBE (420 eV) and PBEsol (420 eV) relaxed those again wherever they give a value, with no wider search. Each of these has its own lattice constant. In the DFT code each final energy had a search for lower electronic states with collinear spins, which doesn't try every magnetic order. There is no spin–orbit, zero-point or thermal term, and no vibrations were calculated. The free atom is in each method's lowest state, which needn't be the real atom's.", "search": "The learned potentials PET-MAD-S v1.6.0 and PET-OMat-S v1.0.0 (with D3) relaxed 200 random, grown and altered starts, and any that split or came within 4.3 Å of its periodic image was dropped. r²SCAN+rVV10 at 450 eV on a 2×2 k-mesh shifted off Γ began to relax 12 of their low structures, and went on with 6, of which 4 had the full settings. A potential also chose some of the relaxations' steps, but every structure here ends on DFT's own forces (at most 0.06 eV/Å, or 0.08 in the other relaxed methods).", "definitions": "A cluster is heaped if an atom sits on top of others, or stands over 1.2 Å above one and clearly further from the slab, so an upright one counts. Any other is called flat, and can be tilted, puckered or even three-dimensional. Either may be a saddle. One under which a bond of the slab has parted counts apart, as reacted. Reactions, alloying and defects weren't searched for. But for their difference, the energies are of the lower of flat and heaped, and a positive binding is a gain.", "known_errors": "This method missed our own marks against measurements. In r²SCAN+rVV10, dimers' binding on metals had a median error of 47% (0.09 eV; always guessing the measured median gives 34%), too strong in 6 of 14, with the right sign in 10 of 11 changes over 0.1 eV. Lone atoms' binding, nearly all on metals, had a median error of 26% (0.53 eV; always guessing the measured median gives 15%), too strong in 21 of 26, with the right sign in 48 of 62 changes over 0.1 eV. Whether the flat cluster of six is the lower gave the observed wetting in 50 of 59 pairs, and wrongly said 'wets' in 9 and 'does not wet' in 0, while guessing that metals alone are wetted gets 50. No nitride, silica or passivated face was among these. A search of twice the effort from another seed, on 25 random pairs of this sort, ended over 0.1 eV lower for 8 of 129 structures and as much higher for 1 (by at most 1.2 eV, or 11% of that one's binding against free atoms). It found 6 forms that the first hadn't, and missed 3. With a denser mesh (and a metal one layer thicker) or a wider sheet, the binding per atom of 12 clusters of four against free atoms moved by at most 0.09 eV (2%). Heaped less flat moved by at most 0.11 eV (10% of its mean size), but for one case whose new search missed the lowest heap, by 2.0 eV.", "doubts": ["Some of these results are doubtful; see the notes after them."], "energies_eV": {"heaped less flat, for the whole cluster (positive if flat is lower)": {"r²SCAN+rVV10": 2.41, "RPBE": 1.87, "PBEsol": 2.26}, "binding per atom, against lone adatoms": {"r²SCAN+rVV10": -0.24, "RPBE": -0.21, "PBEsol": -0.23}, "binding of the last atom, against a lone adatom": {"r²SCAN+rVV10": -0.42, "RPBE": -0.41, "PBEsol": -0.41}, "energy per atom over the bulk metal": {"r²SCAN+rVV10": -1.45, "RPBE": -1.12, "PBEsol": -1.32}, "binding per atom, against free atoms": {"r²SCAN+rVV10": 3.27, "RPBE": 2.45, "PBEsol": 3.03}, "binding against two clusters, of 2 and 2 atoms": {"r²SCAN+rVV10": -0.4, "RPBE": -0.35, "PBEsol": -0.38}}, "agreement_on_the_sign": {"heaped less flat, for the whole cluster (positive if flat is lower)": "all 3 methods agree", "binding per atom, against lone adatoms": "all 3 methods agree"}, "structures_in_r²SCAN+rVV10": {"surface_cell_ang": [[11.1, 0.0], [5.55, 9.62]], "flat": {"shape": "planar", "raised_atoms": 0, "distances_between_neighbours_ang": [3.17, 3.32, 3.45], "each_atom's_nearest_in_the_slab_ang": ["Pt 2.51, Pt 2.61, Pt 2.62", "Pt 2.54, Pt 2.58, Pt 2.62", "Pt 2.53, Pt 2.55, Pt 2.56", "Pt 2.52, Pt 2.56, Pt 2.62"], "heights_over_the_clean_slab's_highest_atom_but_H_ang": [2.07, 2.07, 2.02, 2.03], "largest_move_of_a_slab_atom_but_H_ang": 0.13, "bader_charge_e": 5.14, "atoms'_Hirshfeld_moments_muB": [0.0, 0.0, 0.0, 0.0], "moment_of_the_cell_muB": 0.0, "work_function_eV": 3.47, "binding_within_the_cluster_lifted_off_and_frozen_eV": 0.65, "binding_of_that_frozen_cluster_to_the_slab_eV": 12.41, "distance_to_its_periodic_image_ang": 4.9, "atoms_from_its_middle_ang": ["Mg 1.69 -1.23 0.02", "Mg -0.97 0.75 0.03", "Mg -3.89 -1.10 -0.03", "Mg 3.17 1.58 -0.02"], "nearest_slab_atoms_ang": ["Pt 1.73 -2.69 -2.02", "Pt 4.56 2.24 -2.02", "Pt -3.82 -2.67 -2.01", "Pt -1.06 2.26 -2.01", "Pt -5.25 -0.18 -1.98", "Pt 1.68 2.24 -1.99", "Pt -2.43 -0.20 -1.93", "Pt 0.34 -0.22 -1.97", "Pt 3.13 -0.22 -1.92"]}, "heaped": {"shape": "three-dimensional", "raised_atoms": 1, "distances_between_neighbours_ang": [3.05, 3.05, 3.07, 3.32, 3.32, 3.34], "each_atom's_nearest_in_the_slab_ang": ["Pt 2.50, Pt 2.66, Pt 2.66", "Pt 2.50, Pt 2.66, Pt 2.66", "Pt 2.50, Pt 2.66, Pt 2.66", "Pt 4.63"], "heights_over_the_clean_slab's_highest_atom_but_H_ang": [2.1, 2.1, 2.1, 4.48], "largest_move_of_a_slab_atom_but_H_ang": 0.15, "bader_charge_e": 3.54, "atoms'_Hirshfeld_moments_muB": [0.2, 0.2, 0.2, 0.3], "moment_of_the_cell_muB": 5.6, "work_function_eV": 3.59, "binding_within_the_cluster_lifted_off_and_frozen_eV": 1.64, "binding_of_that_frozen_cluster_to_the_slab_eV": 9.01, "distance_to_its_periodic_image_ang": 7.8, "atoms_from_its_middle_ang": ["Mg 1.66 0.96 -0.60", "Mg 0.01 -1.92 -0.59", "Mg -1.66 0.97 -0.59", "Mg -0.02 -0.01 1.78"], "nearest_slab_atoms_ang": ["Pt -2.83 1.64 -2.70", "Pt 0.00 -3.27 -2.70", "Pt 2.84 1.64 -2.70", "Pt 1.42 -0.82 -2.56", "Pt 0.00 1.64 -2.56", "Pt -1.42 -0.82 -2.55"]}}, "lone_adatom": {"binding_against_the_free_atom_eV": {"r²SCAN+rVV10": 3.51, "RPBE": 2.66, "PBEsol": 3.26}, "in_r²SCAN+rVV10": {"each_atom's_nearest_in_the_slab_ang": ["Pt 2.54, Pt 2.54, Pt 2.54"], "heights_over_the_clean_slab's_highest_atom_but_H_ang": [1.96], "largest_move_of_a_slab_atom_but_H_ang": 0.08, "bader_charge_e": 1.47, "atoms'_Hirshfeld_moments_muB": [0.0], "moment_of_the_cell_muB": 0.0, "work_function_eV": 4.59}}, "free_atom's_unpaired_electrons": {"r²SCAN+rVV10": 0.0, "RPBE": 0.0, "PBEsol": 0.0}, "bulk_metal_cohesive_energy_eV": {"r²SCAN+rVV10": 1.82, "RPBE": 1.33, "PBEsol": 1.72}, "clean_slab_in_r²SCAN+rVV10": {"work_function_eV": 5.83}, "other_runs": "Those of the lone adatom, the clean slab and the other references are in this pair's record of two atoms, and each smaller cluster's in its own.", "notes_on_the_results": {"doubts": ["The program questioned the state or energy of the lone adatom in r²SCAN+rVV10 (unconfirmed_nonmagnetic_state), the flat cluster of 3 in r²SCAN+rVV10 (unconfirmed_nonmagnetic_state), the flat cluster in r²SCAN+rVV10 (unconfirmed_nonmagnetic_state), the heaped cluster in r²SCAN+rVV10 (unconfirmed_state) and the clean slab in r²SCAN+rVV10 (unconfirmed_nonmagnetic_state)."]}, "run_times": ["search for a cluster's structures on the learned potential PET-MAD-S v1.6.0 (68 atoms): 379 s on 8 vCPUs (AMD EPYC).", "search for a cluster's structures on the learned potential PET-OMat-S v1.0.0 (68 atoms): 340 s on 8 vCPUs (AMD EPYC).", "r²SCAN+rVV10 points of a first look at a cluster (first steps chosen on PET-MAD-S v1.6.0, corrected to them), in the DFT code, 6 runs (68 atoms): 18 to 20 s each on one H100.", "r²SCAN+rVV10 points of a first look at a cluster (first steps chosen on PET-OMat-S v1.0.0, corrected to them), in the DFT code, 6 runs (68 atoms): 16 to 20 s each on one H100.", "r²SCAN+rVV10 points that relax a cluster (first steps chosen on PET-OMat-S v1.0.0, corrected to them), in the DFT code, 3 runs (68 atoms): 13 to 15 s each on one H100.", "r²SCAN+rVV10 points that relax a cluster, with the search for lower states (first steps chosen on PET-OMat-S v1.0.0, corrected to them), in the DFT code, 2 runs (68 atoms): 86 to 177 s each on one H100.", "r²SCAN+rVV10 points that relax a cluster, with the search for lower states (first steps chosen on PET-MAD-S v1.6.0, corrected to them), in the DFT code, 2 runs (68 atoms): 100 to 197 s each on one H100.", "RPBE points that relax a cluster, with the search for lower states (first steps chosen on PET-MAD-S v1.6.0, corrected to them), in the DFT code, 2 runs (68 atoms): 29 to 33 s each on one H100.", "PBEsol points that relax a cluster, with the search for lower states (first steps chosen on PET-MAD-S v1.6.0, corrected to them), in the DFT code, 2 runs (68 atoms): 29 to 38 s each on one H100.", "r²SCAN+rVV10 single points of a cluster lifted off its slab, with the search for lower states, in the DFT code, 2 runs (4 atoms): 10 to 18 s each on one H100."]}